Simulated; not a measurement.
{"material": "F-43m ZnTe(110) on P4/nmm BaZrN₂(001)", "family": "junctions of semiconductors and insulators", "design": {"substrate": "BaZrN2", "film": "ZnTe", "fit": 1}, "method": "One abrupt interface between two stoichiometric slabs in vacuum, at 0 K, with the film strained to the substrate. Indices are on the axes of each space group's standard setting. Each crystal was relaxed beforehand in r²SCAN+rVV10 in VASP. The learned potential PET-MAD ranked its faces and endings, and with D3 chose the arrangement, and but for magnetic metals and some other magnets set the film's thinning and inner displacements and each slab's far face, which DFT holds as they are. r²SCAN+rVV10 in our DFT code (PAW, 480 eV, dipole correction) relaxed up to 6 Å on each side of the interface, and the same atoms of each slab alone, for up to three pairs of endings. The values are those of the pair with the highest work of separation less the cost of its two cuts, which is the potential's less what the bare slabs gain in DFT. Band edges are those of the unstrained bulk crystals in HSE06, plus any spin–orbit shift from r²SCAN in VASP, lined up by the atoms' potentials in each slab's middle, and followed to the interface along any field there.", "check_against_measurements": {"summary": "The valence offsets were compared with published measurements on 103 pairs, whatever face was measured, and the conduction offsets on 40, many of them derived from measured gaps. They were 0.91 and 0.93 eV off (root mean square). Half of the valence offsets were within 0.38 eV, but 19 missed by over 1 eV, and the worst by 3.9 eV. Sorted afterwards, those with a face that is said to be made neutral by a partly filled plane, or with a warning of a field, did no better than predicting no change, and those with a gap of over 6 eV were about 1.2 eV off. The work and the dipole are unchecked. About a fifth of the library was added after this comparison: most of its magnets, ordered alloys and semimetals, every crystal of over 24 atoms, and those with Pr, Nd or a noble gas.", "properties": {"valence offset": {"bar": "missed, with a mean error in a change of 0.92 eV, against a bar of 0.35 and 1.76 for predicting no change", "least_change_taken_as_resolved": "0.95 eV"}, "conduction offset": {"bar": "missed, with a mean error in a change of 0.70 eV, against a bar of 0.35 and 1.42 for predicting no change", "least_change_taken_as_resolved": "0.95 eV"}}}, "known_limit": "Our DFT code often warns that a k-mesh, which is shifted off Γ, lacks the crystal's symmetry. For 107 bulk crystals with that warning, the HSE06 gaps were within 0.1 eV of VASP's. Its effect on the slabs is untested.", "warnings": ["Nothing tests how far the two crystals would react in time, or whether this interface could be grown. Other faces, endings or oxygen contents can give very different values."], "caution": "Some of these results are doubtful; see the notes after them.", "substrate": {"formula": "BaZrN2", "space_group": "P4/nmm", "lattice_lengths_A": [4.163, 4.163, 8.362], "face": "(001)", "cells_in_the_ending": 1, "outer_planes_before_relaxing": "BaN, Zr at 2.2 Å, N₂ at 2.9 Å", "on_the_relaxed_bare_face": "each element's outermost atom lies at a depth of 0.0 Å for Ba, 0.3 Å for N and 2.2 Å for Zr", "hse06_gap_eV": 1.98, "r2scan_rvv10_gap_without_spin_orbit_coupling_eV": 1.43, "spin_orbit_coupling_included": true, "bare_ionisation_energy_eV": 2.72, "bare_electron_affinity_eV": 0.74}, "film": {"formula": "ZnTe", "space_group": "F-43m", "lattice_lengths_A": [6.085, 6.085, 6.085], "face": "(110)", "cells_in_the_ending": 1, "outer_planes_before_relaxing": "ZnTe, ZnTe at 2.2 Å", "on_the_relaxed_bare_face": "each element's outermost atom lies at a depth of 0.0 Å for Te and 0.8 Å for Zn", "note": "The lattice lengths are the unstrained crystal's, and the bare levels the strained film's.", "hse06_gap_eV": 2.03, "r2scan_rvv10_gap_without_spin_orbit_coupling_eV": 1.83, "spin_orbit_coupling_included": true, "bare_ionisation_energy_eV": 5.37, "bare_electron_affinity_eV": 3.33}, "fit": "2 cells of ZnTe(110) on 3 of BaZrN₂(001), with [1-10] along [100], in 52.0 Å² and 108 atoms; the film is strained by +2.6% and −3.3% in the plane and −0.3% along its normal", "values": {"valence_offset_eV": -1.82, "conduction_offset_eV": -1.77, "work_of_separation_J_per_m2": 0.29, "shortest_distance_across_A": 3.54, "interface_dipole_eV": 0.82, "alignment": "staggered (type II), with the lower conduction edge in ZnTe and the higher valence edge in BaZrN₂"}, "standard_errors": {"valence_offset_eV": 0.2, "conduction_offset_eV": 0.2, "interface_dipole_eV": 0.2}, "definitions": {"valence_offset_eV": "The film's valence edge less the substrate's.", "conduction_offset_eV": "The film's conduction edge less the substrate's.", "work_of_separation_J_per_m2": "The energy to part the interface into two relaxed slabs, with the film still strained.", "shortest_distance_across_A": "The shortest distance between an atom of the substrate and one of the film.", "interface_dipole_eV": "How far joining raises the film's levels against the substrate's, from where a common vacuum level puts them.", "standard_errors": "Rough allowances for tied endings, a field in a slab, charge in r²SCAN's bands or a semimetal's gap on the k-mesh. They aren't statistical, and leave out the method's own error."}, "search": ["the learned potential PET-MAD, with D3's dispersion, relaxed 32 placings, and has a work of separation of 0.58 J/m² for this one", "BaZrN₂ ends, before relaxing and in one cell of its face, in BaN, Zr at 2.2 Å, N₂ at 2.9 Å", "ZnTe ends, before relaxing and in one cell of its face, in ZnTe, ZnTe at 2.2 Å"], "other_endings": [], "bonding": "shortest distance across 3.54 Å (Te–Ba, the film's atom first); contacts within 1.17 times their covalent radii and 0.7 Å of both atoms' shortest: Te–Ba 5.8 per nm² at 3.54–4.05 Å", "structure": {"cell_A": [[4.163, 0.0, 0.0], [0.0, 12.488, 0.0], [0.0, 0.0, 57.6]], "symbols": "Ba N Zr N N Zr N Ba Ba N Zr N N Zr N Ba Ba N Zr N N Zr N Ba Ba N Zr N N Zr N Ba Ba N Zr N N Zr N Ba Ba N Zr N N Zr N Ba Ba N Zr N N Zr N Ba Ba N Zr N N Zr N Ba Ba N Zr N N Zr N Ba Zn Te Zn Te Zn Te Zn Te Zn Te Zn Te Zn Te Zn Te Zn Te Zn Te Zn Te Zn Te Zn Te Zn Te Zn Te Zn Te Zn Te Zn Te", "substrate_atoms": 72, "positions_from_the_learned_potential_A": [[0.01, 2.08, 6.96], [2.08, 12.48, 7.31], [2.08, 12.49, 9.29], [0.0, 12.48, 10.02], [2.08, 2.08, 10.02], [4.16, 2.08, 10.74], [0.0, 2.08, 12.73], [2.08, 0.0, 12.92], [0.0, 2.08, 15.46], [2.08, 0.0, 15.64], [2.08, 0.0, 17.63], [0.0, 0.0, 18.37], [2.08, 2.08, 18.37], [0.0, 2.08, 19.1], [0.0, 2.08, 21.09], [2.08, 0.0, 21.28], [0.0, 2.08, 23.82], [2.08, 0.0, 24.0], [2.08, 0.0, 26.0], [0.0, 12.49, 26.67], [2.08, 2.08, 26.71], [0.0, 2.06, 27.46], [0.02, 2.07, 29.42], [2.04, 12.37, 29.98], [0.01, 6.24, 6.96], [2.08, 4.16, 7.31], [2.08, 4.16, 9.29], [0.0, 4.16, 10.02], [2.08, 6.24, 10.02], [4.16, 6.24, 10.74], [0.0, 6.24, 12.73], [2.08, 4.16, 12.92], [0.0, 6.24, 15.46], [2.08, 4.16, 15.64], [2.08, 4.16, 17.63], [0.0, 4.16, 18.37], [2.08, 6.24, 18.37], [0.0, 6.24, 19.1], [0.0, 6.24, 21.09], [2.08, 4.16, 21.28], [0.0, 6.24, 23.82], [2.08, 4.16, 24.0], [2.08, 4.16, 26.01], [0.0, 4.16, 26.73], [2.08, 6.25, 26.69], [0.0, 6.26, 27.45], [0.01, 6.34, 29.4], [2.07, 4.08, 29.77], [0.01, 10.4, 6.96], [2.08, 8.32, 7.31], [2.08, 8.32, 9.29], [0.0, 8.32, 10.02], [2.08, 10.4, 10.02], [4.16, 10.41, 10.74], [0.0, 10.41, 12.73], [2.08, 8.33, 12.92], [0.0, 10.41, 15.46], [2.08, 8.33, 15.64], [2.08, 8.33, 17.63], [0.0, 8.33, 18.37], [2.08, 10.41, 18.37], [0.0, 10.41, 19.1], [0.0, 10.41, 21.09], [2.08, 8.33, 21.28], [0.0, 10.41, 23.82], [2.08, 8.33, 24.0], [2.08, 8.34, 26.0], [0.0, 8.34, 26.69], [2.08, 10.41, 26.7], [0.0, 10.43, 27.45], [0.01, 10.48, 29.4], [2.08, 8.26, 29.85], [4.16, 8.67, 49.88], [2.08, 3.69, 50.64], [2.08, 5.05, 48.39], [0.0, 6.65, 48.28], [0.0, 1.96, 46.14], [2.08, 3.56, 46.19], [2.09, 5.06, 44.02], [0.01, 6.65, 44.02], [0.01, 8.19, 41.88], [2.09, 3.53, 41.88], [2.09, 5.06, 39.73], [0.01, 6.65, 39.73], [0.01, 8.18, 37.65], [2.09, 3.55, 37.55], [2.09, 5.09, 35.45], [0.0, 6.68, 35.43], [4.16, 8.66, 33.81], [2.08, 3.63, 33.23], [4.16, 2.42, 49.88], [2.08, 9.94, 50.64], [2.08, 11.29, 48.39], [0.0, 0.41, 48.28], [0.0, 8.2, 46.14], [2.08, 9.8, 46.19], [2.09, 11.31, 44.02], [0.01, 0.41, 44.02], [0.01, 1.94, 41.88], [2.09, 9.78, 41.88], [2.09, 11.31, 39.73], [0.01, 0.41, 39.73], [0.01, 1.95, 37.65], [2.09, 9.76, 37.56], [2.09, 11.27, 35.45], [0.0, 0.36, 35.49], [4.16, 2.3, 33.85], [2.08, 9.98, 33.08]], "relaxed_positions_A": [[0.01, 2.08, 6.96], [2.08, 12.48, 7.31], [2.08, 12.49, 9.29], [0.0, 12.48, 10.02], [2.08, 2.08, 10.02], [4.16, 2.08, 10.74], [0.0, 2.08, 12.73], [2.08, 0.0, 12.92], [0.0, 2.08, 15.46], [2.08, 0.0, 15.64], [2.08, 0.0, 17.63], [0.0, 0.0, 18.37], [2.08, 2.08, 18.37], [0.0, 2.08, 19.1], [0.0, 2.08, 21.09], [2.08, 0.0, 21.28], [0.0, 2.08, 23.82], [2.08, 0.0, 24.0], [2.08, -0.0, 26.0], [0.0, 12.49, 26.71], [2.08, 2.08, 26.74], [-0.0, 2.06, 27.48], [0.01, 2.06, 29.46], [2.06, 12.41, 29.81], [0.01, 6.24, 6.96], [2.08, 4.16, 7.31], [2.08, 4.16, 9.29], [0.0, 4.16, 10.02], [2.08, 6.24, 10.02], [4.16, 6.24, 10.74], [0.0, 6.24, 12.73], [2.08, 4.16, 12.92], [0.0, 6.24, 15.46], [2.08, 4.16, 15.64], [2.08, 4.16, 17.63], [0.0, 4.16, 18.37], [2.08, 6.24, 18.37], [0.0, 6.24, 19.1], [0.0, 6.24, 21.09], [2.08, 4.16, 21.28], [0.0, 6.24, 23.82], [2.08, 4.16, 24.0], [2.08, 4.15, 26.0], [0.0, 4.15, 26.74], [2.08, 6.24, 26.72], [0.0, 6.25, 27.46], [0.0, 6.29, 29.43], [2.08, 4.13, 29.67], [0.01, 10.4, 6.96], [2.08, 8.32, 7.31], [2.08, 8.32, 9.29], [0.0, 8.32, 10.02], [2.08, 10.4, 10.02], [4.16, 10.41, 10.74], [0.0, 10.41, 12.73], [2.08, 8.33, 12.92], [0.0, 10.41, 15.46], [2.08, 8.33, 15.64], [2.08, 8.33, 17.63], [0.0, 8.33, 18.37], [2.08, 10.41, 18.37], [0.0, 10.41, 19.1], [0.0, 10.41, 21.09], [2.08, 8.33, 21.28], [0.0, 10.41, 23.82], [2.08, 8.33, 24.0], [2.08, 8.33, 25.99], [-0.0, 8.33, 26.72], [2.08, 10.41, 26.72], [-0.0, 10.41, 27.46], [0.0, 10.43, 29.43], [2.08, 8.28, 29.71], [4.16, 8.68, 49.86], [2.08, 3.71, 50.62], [2.08, 5.06, 48.37], [0.0, 6.66, 48.25], [0.0, 1.97, 46.11], [2.08, 3.57, 46.16], [2.09, 5.08, 44.0], [0.0, 6.67, 44.0], [0.0, 8.2, 41.85], [2.08, 3.55, 41.85], [2.09, 5.08, 39.71], [0.0, 6.67, 39.71], [0.0, 8.2, 37.59], [2.09, 3.56, 37.55], [2.09, 5.08, 35.38], [0.0, 6.69, 35.42], [4.16, 8.66, 33.77], [2.09, 3.66, 33.18], [4.16, 2.44, 49.86], [2.08, 9.95, 50.62], [2.08, 11.31, 48.37], [0.0, 0.42, 48.25], [0.0, 8.21, 46.11], [2.08, 9.81, 46.16], [2.09, 11.32, 44.0], [0.0, 0.42, 44.0], [0.0, 1.95, 41.85], [2.08, 9.79, 41.85], [2.09, 11.32, 39.71], [0.0, 0.42, 39.71], [0.0, 1.96, 37.58], [2.09, 9.8, 37.55], [2.09, 11.27, 35.35], [0.0, 0.38, 35.44], [4.17, 2.31, 33.73], [2.08, 9.98, 33.05]], "largest_force_eV_per_A": 0.039}, "notes_on_the_results": {"warnings": ["In r²SCAN's narrower gaps the two crystals' bands overlap, so charge that passes between them may make the offsets too small."]}, "run_times": ["structure search with the learned potential PET-MAD and D3 (108 atoms): 155 s on 16 vCPUs (AMD EPYC).", "r²SCAN+rVV10 potentials and edges of a bulk crystal in our DFT code, 2 runs (2 to 8 atoms): 4 s each on 16 vCPUs (AMD EPYC).", "HSE06 band edges of a bulk crystal in our DFT code, 2 runs (2 to 8 atoms): 23 to 26 s each on 16 vCPUs (AMD EPYC, Intel Xeon).", "r²SCAN+rVV10 relaxation of a slab in our DFT code, 3 runs (36 to 108 atoms): 22 to 1,090 s each on 16 vCPUs (AMD EPYC).", "r²SCAN+rVV10 single point of a slab in our DFT code, 3 runs (36 to 108 atoms): 19 to 250 s each on 16 vCPUs (AMD EPYC, Intel Xeon)."]}